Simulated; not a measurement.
{"reaction": "RuH2(PF3)3 + H2O → RuH3(OH)(PF3)3", "what": "Oxidative addition in the gas: the metal inserts into the O–H bond of H2O.", "about": "One reaction of two uncharged molecules in the gas. The first is a precursor for atomic layer or chemical vapour deposition, a fragment of one or the product of its earlier exchanges, and the other a co-reactant, etchant, by-product or radical that it may meet. Such reactions run where doses overlap, and are only analogues of those on a surface. The reaction was listed by rule, so the same pair may react faster in another way, and its molecules may never have been made. Each is taken as a monomer, though some, such as BH3 and many of Al's, dimerise. Formulas show which atoms are joined, and no multiple bonds.", "method": {"program": "PySCF 2.15.1, in Gaussian basis sets with density fitting. Elements beyond Kr have scalar-relativistic core potentials, and lighter ones no relativity.", "search": "The learned potential OrbMol-v2 searched each molecule's shapes, conformers and spins. It sought the path from random guesses with the bonds half made, and by drawing the free molecules together, and followed each saddle down on both sides. Isomers of one complex are taken to interconvert freely.", "structures": "The lowest few forms of each molecule and the lowest path's saddles were relaxed in ωB97X-D3(BJ), in def2-TZVP with def2-SVP on C and H. So were that path's intermediates, and the reactants' complex and the deepest one where the potential binds them by over 34 kJ/mol, in one whole spin. That functional also gave the harmonic vibrations (by finite differences), the dipoles, the Mayer bond orders and the Hirshfeld charges, whose free atoms are spherical, spin-restricted Hartree–Fock ones."}, "no_result": "No minimum was found in which RuH3(OH)(PF3)3 stays as it's written. In ωB97X-D3(BJ) the lowest of its 4 starts relaxed to a form in which a new P–O bond has formed and a new H–H bond has formed. So no path was sought.", "run_times": ["search over shapes, conformers and spins, with the learned potential OrbMol-v2, 3 runs (3 to 18 atoms): 13 to 109 s each on 4 vCPUs (AMD EPYC, Intel Xeon).", "ωB97X-D3(BJ) relaxations and vibrations, and single points in four functionals, in PySCF, 2 runs (15 to 18 atoms): 2,512 to 7,495 s each on 32 vCPUs (AMD EPYC).", "ωB97X-D3(BJ) relaxations and vibrations, and single points in four functionals, in PySCF (3 atoms): 18 s on 4 vCPUs (AMD EPYC)."]}